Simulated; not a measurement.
{"capacitor": "A film of polar (Pca2₁) Hf₀.₅Zr₀.₅O₂ (001), 8 cation planes thick, at the polar bulk's lattice, between Pd(111) electrodes", "model": "It's a periodic stack at 0 K, which starts as one domain with abrupt, coherent interfaces, though the search may move their outermost anions. One slab of the electrode joins the film's top to the next image's bottom, which shorts the capacitor. The cell's area is 26.4 Å², each plane has 2 of the film's cations, and the electrodes are strained onto it. The alloy is one ordered arrangement, with the same composition in every layer, so its gap can differ from a random alloy's. Unless a change is named, the film starts stoichiometric, with each face ending in half of a plane of O, one for each outermost cation. Polarisation is counted from the cubic fluorite's, with every O kept between its two planes of cations.", "method": "Plane-wave PAW DFT in VASP 6.6.1 at 520 eV, with 6 irreducible k-points, Gaussian smearing of 0.15 eV and no spin. For each face the learned potential PET-MAD proposed structures, from a basin-hopping search of the registry and the outermost atoms' places, at one orientation of the electrode. Where it found several low ones, they were ranked by three DFT steps each, in a film of 6 cation planes whose middle was held as in the bulk. The whole stack's atoms and its third cell vector were then relaxed in r²SCAN+rVV10, with PET-MAD proposing the steps. Every other method is a single point on that structure. A barrier is the distance from the Fermi level to the film's band edge, extrapolated to its outermost cations along the straight line of the electrostatic potential at its middle's atoms, whose slope is the field. In a polar (001) fluorite that line is fitted with a tail from each face, which falls to 31% a plane, so its field is the one that the middle would have without the faces' distortions. r²SCAN+rVV10's edges are those of a crystal that repeats the film's middle, on a Γ-centred mesh and without spin–orbit coupling. Each other method's edges are those, moved by its difference from r²SCAN+rVV10 in the bulk. r²SCAN+rVV10, PBEsol, LDA and RPBE, whose gaps are too small, are each self-consistent in the whole stack, as is TASK, whose gap is wider. The values with HSE06's edges keep r²SCAN+rVV10's potential and Fermi level in the stack. Here HSE06 is also self-consistent in the whole stack, electrode included, on a coarser mesh of 2 irreducible k-points. Its difference from r²SCAN+rVV10 on that mesh is added to r²SCAN+rVV10's values on the usual one. A hybrid isn't reliable in metals, so neither HSE06 value is a reference for the other. As a second code, Quantum ESPRESSO 7.5 repeats PBEsol on the same structure and k-points, with PseudoDojo's norm-conserving pseudopotentials at 84 Ry.", "known_errors": "These ideal interfaces miss our marks against measured ones, which are rough, oxidised and full of defects. Our 52 barriers with HSE06's edges are a mean of 0.6 eV (28%) off, counting three that we couldn't calculate as wholly wrong, and their changes between electrodes 0.47 eV (94%), with 71% of signs right. In GaN the Fermi level always came out too near the valence band, by up to 1.2 eV. In our own tests, HSE06 in the whole stack differed from its edges alone by a mean of 0.15 eV, and by up to 0.7 (25%). An electrode twice as thick moved two stacks' barriers by up to 0.07 eV (3%), and Quantum ESPRESSO matched VASP's PBEsol barriers to a mean of 0.01 eV (under 1%). Faces of nearly the same energy can have very different barriers, and the search can miss a lower one. Between HfO₂, Hf₀.₅Zr₀.₅O₂ and ZrO₂ on one electrode, beyond the usual shift between those films, 30% of the barriers differed by over 0.25 eV (14% of their mean), and the worst by 2.5 eV, which can reverse the change on switching. So such a difference may come from the face that was found, and not from the film or electrode.", "numerical_checks": "The relaxation took 4 DFT points, and left a largest force of 0.015 eV/Å. With the faces' tails fitted, r²SCAN+rVV10's voltage across the film, as the top's barrier less the bottom's, is 0.65 V, where a plain line gives 0.33. A single point with spin ended with moments of up to 0.30 µB, on Pd, and an energy 0.039 eV a cell lower. A finer k-mesh moves PBEsol's barriers by up to 0.011 eV (0.3% of its gap), and the voltage across the film from 0.633 to 0.636 V (by 1%). Spin moves r²SCAN+rVV10's barriers by up to 0.012 eV (0.3% of its gap), and the voltage across the film from 0.654 to 0.668 V (by 2%).", "doubts": ["The electrode is strained by up to 5.4%."], "the_film's_bulk": {"lattice": "stress-free", "atoms_in_its_cell": 12, "that_cell's_r²SCAN+rVV10_edges_A": [5.245, 5.035, 5.057], "angles_deg": [90.0, 90.0, 90.0], "gaps_eV": {"r²SCAN+rVV10": 4.59, "PBEsol": 4.03, "LDA": 3.97, "RPBE": 4.14, "TASK": 5.33, "HSE06": 5.75}, "the_polar_phase's_r²SCAN+rVV10_polarisation_across_the_film_uC_per_cm2": 54.7, "its_PBEsol_optical_permittivity": 5.22}, "the_electrodes": {"crystal": "fcc Pd", "face": "Pd(111)", "r²SCAN+rVV10_bulk_a_b_c_A": [3.899, 3.899, 3.899], "principal_strains_to_fit_the_film_percent": [5.4, -4.9], "atomic_planes": 5, "atoms_in_its_first_plane": {"Pd": 4}}, "outcome_polarised_upwards": "It stays polar, with 111% of the bulk's polarisation across its middle.", "barriers_at_the_bottom_and_top_eV": {"HSE06's edges on r²SCAN+rVV10's line-up": {"for_electrons": [2.77, 3.43], "for_holes": [2.99, 2.34]}, "r²SCAN+rVV10": {"for_electrons": [2.35, 3.01], "for_holes": [2.26, 1.6]}, "PBEsol": {"for_electrons": [2.06, 2.69], "for_holes": [1.98, 1.35]}, "LDA": {"for_electrons": [2.02, 2.64], "for_holes": [1.97, 1.35]}, "RPBE": {"for_electrons": [2.12, 2.75], "for_holes": [2.03, 1.41]}, "TASK": {"for_electrons": [2.77, 3.47], "for_holes": [2.57, 1.87]}, "HSE06 in the whole stack": {"for_electrons": [2.85, 3.53], "for_holes": [2.91, 2.23]}, "PBEsol in Quantum ESPRESSO": {"for_electrons": [2.07, 2.71], "for_holes": [1.98, 1.34]}}, "upward_field_in_the_film_MV_per_cm": {"r²SCAN+rVV10": 3.7, "PBEsol": 3.6, "LDA": 3.5, "RPBE": 3.6, "TASK": 4.0, "HSE06 in the whole stack": 3.9, "PBEsol in Quantum ESPRESSO": 3.7}, "barriers_on_the_coarser_mesh_eV": {"r²SCAN+rVV10": {"for_electrons": [2.39, 3.09], "for_holes": [2.22, 1.52]}, "HSE06": {"for_electrons": [2.89, 3.62], "for_holes": [2.88, 2.15]}}, "run_times": ["search for an interface's structure with the learned potential PET-MAD, 2 runs (44 atoms): 212 to 233 s each on 32 vCPUs (AMD EPYC).", "first relaxation of a capacitor with the learned potential PET-MAD, 6 runs (56 to 68 atoms): 11 to 16 s each on 8 vCPUs (AMD EPYC).", "PBEsol single points of a capacitor, and of a crystal that repeats its film's middle, in Quantum ESPRESSO (68 atoms): 1,505 s on 32 vCPUs (AMD EPYC)."]}